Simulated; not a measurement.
{"film": "amorphous InGaZnO₄ of low density (5.53 g/cm³)", "defect": "an added N₂ molecule", "series": "N₂ molecules in amorphous InGaZnO₄ of low density (5.53 g/cm³), from site to site", "method": "Plane-wave PAW DFT in our DFT code, at the one k-point (¼, ¼, ¼) and at the film's own fixed lattice. r²SCAN found the structures, with the middle of a smooth cutoff at 330 eV in the searches and then at 540 eV. HSE06, DD-PBE0 and HISS are single points at those structures, at 510 eV. DD-PBE0 has 1/ε∞ = 0.292 of exact exchange, by the film's calculated ε∞, and HISS is a double range-separated hybrid. An even number of electrons was relaxed without spin, and then tested for a lower magnetic state in r²SCAN, but not in the hybrids. \"HSE06, relaxed\" is no single point, but has each structure converged again in HSE06. At each charge DFT relaxed starting structures about the site. Where a first round of those gave a form of the wanted sort, with an even number of electrons, a learned potential proposed more. The lowest form of that sort was taken, which needn't be the lowest in the cell. Where hops were searched, it then settled, step by step, into any lower minimum that it reaches with its charge kept, either over less than 0.2 eV or, if that minimum is no hop away, by a way no higher than its lowest hop. The film wasn't annealed about it. Only whole, neutral N₂ was searched. The first starts lay within about 3.5 Å of the chosen O, and were followed wherever they relaxed to. No dispersion correction was added, which would lower a molecule's energy in the film. Its turning and rattling are treated as harmonic vibrations, which is crude in a wide void. A formation energy counts from the free molecule at rest. The edges are from a 2×2×2 mesh through Γ. Electrons that spread over more than a quarter of the atoms are the band's, and give no value. Atoms' charges and spins, lengths and harmonic wavenumbers are r²SCAN's, the last with all but the defect's own atoms held. A free energy adds the ideal gases, those atoms' modes and an O₂'s spin states, less the chosen O's three modes for each O of the film that those atoms include or replace, and no other change in the film's vibrations or edges. To see whether the glass itself had relaxed, each of r²SCAN's forms was undone and relaxed, which can miss a gain. A form one hop away wasn't, and may include one. It's the end of a hop that was recorded, and others may end lower. In, Ga and Zn count as bonded to O, F or N within 2.65, 2.35 and 2.5 Å, and to Cl within 0.35 more. Two anions are bonded within 2.1 Å, or 2.3 with Cl. A metal's count of O leaves out an added O₂. Its bond to O is broken or made if it passes that length by 0.15 Å on both sides. Coordinates are in Å from the middle of the defect's anions, or from the O that has most of a lone hole, as are a form's distances to the chosen site and to other forms. The film's change leaves out any atom that is added or taken out, with its bonds.", "film's_making": "The film is modelled by 8 cubic, periodic and stoichiometric cells of 168 atoms, with no surface and no hydrogen of their own. A learned potential cooled each from a melt, at 10 K/ps from 1,900 to 700 K, in a swollen box that it then released, which left it less dense, with wider voids. r²SCAN relaxed the cells to zero pressure, though a cube keeps a shear stress of about 1 GPa, and aged them: it put a vacancy (neutral, and +2) or a proton at each O, or a hydride beside each metal atom, relaxed, undid that and relaxed again, and kept any form that was over 0.04 eV lower with no O–O or metal–metal bond. A wider search can still find lower ones. A sputtered or ALD film isn't made so, and its structure may differ.", "known_errors": "At 30 sites of ten such defects in three compositions, r²SCAN's search was repeated with up to twice the starts and other random shakes. Of their 55 forms, 51 kept their energy within 0.05 eV. The other four differed by 0.3 to 0.5 eV (20 to 35% of r²SCAN's mean gap), two each way, so a search can miss a lower form. In cells four times as large, relaxed again in r²SCAN at the lower cutoff and with no new search, 55 formation energies moved by 0.13 eV, and 39 levels by 0.12 (root mean squares; both about 9% of that gap). Those of charged added O, of two holes and of two trapped electrons moved by up to 0.5. At the same structures, 16 r²SCAN levels differed in VASP by 0.04 eV, and 47 formation energies by 0.08 (root mean squares; 3 and 6% of that gap).", "lab_check": "No energy or level of this defect in an amorphous film was compared with a measurement, so those and their trends with composition are unchecked.", "cell": {"atoms": "In24 Ga24 Zn24 O96", "side_Å": 13.27, "film's_density_g/cm³": 5.53}, "site": "cell 6, site 97, an O that was chosen beside its cell's widest void", "cell's_gap_eV": {"r²SCAN": 1.4, "HSE06": 2.57, "DD-PBE0": 3.68, "HISS": 3.44, "HSE06, relaxed": 2.65}, "charges": [{"charge": "0", "starting_structures": "27", "it_is": "an N₂ molecule", "bonds": ["N–N at 1.093 Å"], "its_anions": [{"atom": "N", "its_metals_(and_how_many_O_each_has)": "none", "Bader_charge_e": 0.01}, {"atom": "N", "its_metals_(and_how_many_O_each_has)": "none", "Bader_charge_e": -0.04}], "from_the_chosen_site_Å": 3.37, "film's_change": {"furthest_move": "O by 0.04 Å"}, "atoms_within_3.5_Å_xyz": "N -0.15 0.52 -0.11; N 0.15 -0.52 0.11; O 2.64 -0.58 -1.82; O -2.88 -1.47 0.71; O 1.79 1.77 2.24; O -2.36 1.15 2.24; O -2.65 -0.13 -2.24", "its_own_atoms'_wavenumbers_cm⁻¹": [2416, 99, 94, 58, 49, 30], "formation_energy_eV": {"r²SCAN": -0.13, "HSE06": 0.07, "DD-PBE0": 0.06, "HISS": 0.04, "HSE06, relaxed": 0.07}, "to_add_for_a_free_energy_eV": {"against": "1 bar of N₂", "100 °C": 0.42}}], "note_on_the_runs": "A run of rough relaxations has up to four, with the time of all and the steps of the longest.", "run_times": ["rough r²SCAN relaxations of a search, in our DFT code, 8 runs (168 to 170 atoms): 77 to 1,872 s each on 4 vCPUs (AMD EPYC, Intel Xeon).", "relaxations with a learned potential, and not DFT (170 atoms): 7 s on one shared H100.", "r²SCAN relaxation and single point, in our DFT code, 2 runs (168 to 170 atoms): 211 to 708 s each on 8 vCPUs (AMD EPYC, Intel Xeon).", "single points in HSE06, DD-PBE0, HISS, with the search for lower states, in our DFT code (170 atoms): 44 s on one H100.", "HSE06 relaxation and single point, in our DFT code (170 atoms): 29 s on one H100.", "r²SCAN force constants by finite differences, in our DFT code, 2 runs (168 to 170 atoms): 283 to 1,187 s each on 8 vCPUs (AMD EPYC, Intel Xeon).", "the molecule N₂ in each method, with its modes, in our DFT code (2 atoms): 175 s on 8 vCPUs (AMD EPYC).", "rough r²SCAN relaxations of a search, in our DFT code (168 atoms): 55 s on 8 vCPUs (AMD EPYC).", "single points in HSE06, DD-PBE0, HISS, with the search for lower states, in our DFT code (168 atoms): 51 s on one H200.", "HSE06 relaxation and single point, in our DFT code (168 atoms): 20 s on one H200.", "single points in r²SCAN, HSE06, DD-PBE0, HISS, with the search for lower states, in our DFT code (168 atoms): 166 s on one H200.", "single points in HSE06, with the search for lower states, in our DFT code (168 atoms): 36 s on one H200."]}